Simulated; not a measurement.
{"material": "Pa-3 PdAs₂(110) on Fddd Ag₂SO₄(011)", "family": "metals on semiconductors and insulators", "design": {"substrate": "Ag2SO4", "film": "PdAs2", "fit": 1}, "method": "One abrupt interface between two stoichiometric slabs in vacuum, at 0 K, with the film strained to the substrate. Indices are on the axes of each space group's standard setting. Each crystal was relaxed beforehand in r²SCAN+rVV10 in VASP. The learned potential PET-MAD ranked its faces and endings, and with D3 chose the arrangement, and but for magnetic metals and some other magnets set the film's thinning and inner displacements and each slab's far face, which DFT holds as they are. r²SCAN+rVV10 in our DFT code (PAW, 480 eV, dipole correction) relaxed up to 6 Å on each side of the interface, and the same atoms of each slab alone, for up to three pairs of endings. The values are those of the pair with the highest work of separation less the cost of its two cuts, which is the potential's less what the bare slabs gain in DFT. Band edges are those of the unstrained bulk crystals in HSE06, plus any spin–orbit shift from r²SCAN in VASP, lined up by the atoms' potentials in each slab's middle, and followed to the interface along any field there.", "check_against_measurements": {"summary": "The barriers were compared with published measurements on 249 pairs, whatever face was measured and with a pair's two barriers related by its measured gap, and were 0.45 eV off for electrons and 0.53 for holes (root mean square), with the largest misses on wide gaps. Their differences between two substrates under one metal beat predicting none, though for electrons only narrowly without the gaps of over 5 eV, but those between two metals on one substrate didn't: they were 0.44 eV off against 0.38, though 70% of those measured at 0.2 eV or more had the right sign. The works were compared with those of 62 pairs, mostly from liquid drops on ceramics or glass and then raised by 28% (the median by which the solid metals' calculated surface energies exceed their liquids' measured surface tensions), and were 0.76 J/m² too high on average, most of all on nitrides, SiC and diamond, and their differences were worse than predicting none (1.04 against 0.54 J/m²). The dipole is unchecked. Where two metals' barriers were calculated to differ by 0.65 eV or more, the measured difference was typically a third of that, so a ranking of metals is the calculation's, and may not hold in real contacts. The 25 electron barriers that were calculated at 0.6 eV or less, with 1.5 eV or more for holes, were 0.5 eV too low on average. About a fifth of the library was added after this comparison: most of its magnets, ordered alloys and semimetals, every crystal of over 24 atoms, and those with Pr, Nd or a noble gas. Eleven electron barriers with those metals, seven of them Cr's, were then 0.77 eV off, or 0.43 without Cr on BN, which was 2.2 eV too low. Three more were stopped unfinished.", "properties": {"electron barrier": {"bar": "missed, with an error in a change of substrate of 0.63 eV, against a bar of 0.40 and 1.31 for predicting no change", "least_change_taken_as_resolved": "0.65 eV"}, "hole barrier": {"bar": "missed, with an error in a change of substrate of 0.80 eV, against a bar of 0.40 and 1.71 for predicting no change", "least_change_taken_as_resolved": "0.8 eV"}}, "failed": {"a barrier's change between two metals on one substrate": "an error of 0.44 eV, against a bar of 0.40 and 0.38 for predicting no change", "work of separation": "an error in a change of 1.04 J/m², against a bar of 0.45 and 0.54 for predicting no change"}}, "known_limit": "Against measurements of liquid metals on crystals with a gap, this method's works of separation did worse than predicting no change. They are those of ideal, clean faces, and can be many times the measured ones, above all on diamond, SiC and nitrides. Our DFT code often warns that a k-mesh, which is shifted off Γ, lacks the crystal's symmetry. For 107 bulk crystals with that warning, the HSE06 gaps were within 0.1 eV of VASP's. Its effect on the slabs is untested.", "warnings": ["Nothing tests how far the two crystals would react in time, or whether this interface could be grown. Other faces, endings or oxygen contents can give very different values."], "substrate": {"formula": "Ag2SO4", "space_group": "Fddd", "lattice_lengths_A": [5.774, 10.155, 12.617], "face": "(011)", "cells_in_the_ending": 1, "outer_planes_before_relaxing": "Ag₂O₂, S₂O₄ at 1.4 Å, Ag₂O₂ at 2.8 Å", "on_the_relaxed_bare_face": "each element's outermost atom lies at a depth of 0.0 Å for O, 0.4 Å for Ag and 1.2 Å for S", "hse06_gap_eV": 3.16, "r2scan_rvv10_gap_without_spin_orbit_coupling_eV": 1.77, "spin_orbit_coupling_included": true, "bare_ionisation_energy_eV": 7.05, "bare_electron_affinity_eV": 3.88}, "film": {"formula": "PdAs2", "space_group": "Pa-3", "lattice_lengths_A": [6.01, 6.01, 6.01], "face": "(110)", "cells_in_the_ending": 1, "outer_planes_before_relaxing": "As, Pd₂As₂ at 1.0 Å, As₂ at 2.1 Å (the cut goes through a plane of As₂, and leaves it partly filled, with As)", "on_the_relaxed_bare_face": "each element's outermost atom lies at a depth of 0.0 Å for As and 1.2 Å for Pd", "note": "The lattice lengths are the unstrained crystal's, and the bare levels the strained film's.", "bare_work_function_eV": 4.86}, "fit": "1 cell of PdAs₂(110) on 1 of Ag₂SO₄(011), with [001] along [100], in 46.8 Å² and 106 atoms; the film is strained by −3.9% and −4.7% in the plane and +4.2% along its normal", "values": {"electron_barrier_eV": 1.48, "hole_barrier_eV": 1.68, "work_of_separation_J_per_m2": 1.09, "shortest_distance_across_A": 2.34, "interface_dipole_eV": -0.5}, "standard_errors": {}, "definitions": {"electron_barrier_eV": "The substrate's conduction edge less the Fermi level.", "hole_barrier_eV": "The Fermi level less the substrate's valence edge.", "work_of_separation_J_per_m2": "The energy to part the interface into two relaxed slabs, with the film still strained.", "shortest_distance_across_A": "The shortest distance between an atom of the substrate and one of the film.", "interface_dipole_eV": "How far joining raises the film's levels against the substrate's, from where a common vacuum level puts them."}, "search": ["the learned potential PET-MAD, with D3's dispersion, relaxed 32 placings, and has a work of separation of 1.14 J/m² for this one", "Ag₂SO₄ ends, before relaxing and in one cell of its face, in Ag₂O₂, S₂O₄ at 1.4 Å, Ag₂O₂ at 2.8 Å", "PdAs₂ ends, before relaxing and in one cell of its face, in As, Pd₂As₂ at 1.0 Å, As₂ at 2.1 Å (the cut goes through a plane of As₂, and leaves it partly filled, with As)"], "other_endings": [], "bonding": "shortest distance across 2.34 Å (Pd–O, the film's atom first); contacts within 1.17 times their covalent radii and 0.7 Å of both atoms' shortest: Pd–O 2.1 per nm² at 2.34 Å, As–Ag 8.6 per nm² at 2.53–2.67 Å, Pd–Ag 2.1 per nm² at 3.09 Å", "structure": {"cell_A": [[5.774, 0.0, 0.0], [0.0, 8.098, 0.0], [0.0, 0.0, 46.08]], "symbols": "Ag Ag O O O O S S O O O O Ag Ag Ag Ag O O O O S S O O O O Ag Ag Ag Ag O O O O S S O O O O Ag Ag Ag Ag O O O O S S O O O O Ag Ag Ag Ag O O O O S S O O O O Ag Ag As Pd Pd As As As As Pd Pd As As As As Pd Pd As As As As Pd Pd As As As As Pd Pd As As As As Pd Pd As As As", "substrate_atoms": 70, "positions_from_the_learned_potential_A": [[1.54, 1.27, 7.06], [5.65, 5.32, 7.05], [3.51, 0.46, 6.69], [3.68, 4.51, 6.68], [1.92, 5.9, 7.63], [5.27, 1.86, 7.63], [4.42, 0.64, 7.83], [2.78, 4.69, 7.83], [5.3, 7.56, 7.98], [1.9, 3.51, 7.99], [3.56, 4.87, 9.1], [3.64, 0.82, 9.1], [5.6, 3.49, 9.35], [1.59, 7.54, 9.36], [4.36, 6.72, 10.35], [2.85, 2.67, 10.35], [0.59, 5.38, 10.65], [0.85, 1.33, 10.65], [4.93, 2.67, 11.72], [2.29, 6.72, 11.72], [1.44, 5.5, 11.86], [5.77, 1.45, 11.86], [2.29, 4.29, 12.0], [4.93, 0.24, 12.0], [0.84, 1.58, 13.08], [0.6, 5.63, 13.08], [2.89, 0.3, 13.29], [4.33, 4.35, 13.29], [1.44, 3.47, 14.38], [5.77, 7.52, 14.38], [3.49, 2.19, 14.6], [3.73, 6.24, 14.6], [2.04, 7.58, 15.68], [5.17, 3.53, 15.68], [4.33, 2.32, 15.82], [2.89, 6.37, 15.82], [5.17, 1.11, 15.95], [2.04, 5.15, 15.95], [3.73, 6.49, 17.03], [3.49, 2.44, 17.03], [5.77, 5.21, 17.25], [1.44, 1.16, 17.25], [4.33, 0.29, 18.34], [2.89, 4.34, 18.34], [0.6, 7.11, 18.56], [0.84, 3.06, 18.56], [4.93, 4.4, 19.63], [2.29, 0.35, 19.63], [1.44, 7.23, 19.77], [5.77, 3.18, 19.77], [2.29, 6.02, 19.91], [4.93, 1.97, 19.91], [0.86, 3.3, 20.99], [0.58, 7.36, 20.97], [2.94, 1.97, 21.26], [4.32, 6.15, 21.21], [1.58, 5.18, 22.28], [0.21, 1.17, 22.38], [3.67, 3.95, 22.47], [4.05, 7.85, 22.88], [2.45, 1.39, 23.66], [5.35, 5.16, 23.69], [4.41, 4.0, 23.75], [2.95, 8.08, 23.84], [5.17, 2.76, 23.98], [1.84, 7.15, 23.56], [3.44, 7.88, 25.23], [3.42, 4.26, 24.85], [0.11, 6.72, 25.23], [1.76, 2.77, 25.41], [3.12, 5.81, 39.4], [0.76, 2.71, 38.19], [0.96, 6.38, 38.23], [3.01, 3.68, 38.17], [4.37, 1.67, 38.5], [4.43, 6.59, 37.46], [1.52, 0.52, 37.37], [3.75, 4.65, 35.98], [3.74, 0.59, 36.24], [0.18, 3.67, 36.07], [1.53, 5.63, 35.98], [0.22, 0.59, 35.25], [3.09, 2.56, 34.9], [0.85, 6.71, 33.87], [0.86, 2.59, 33.9], [3.1, 7.72, 33.92], [4.39, 5.71, 33.86], [4.41, 2.62, 32.87], [1.53, 4.64, 32.67], [3.75, 0.59, 31.65], [3.75, 4.66, 31.66], [0.22, 7.7, 31.66], [1.51, 1.59, 31.67], [0.19, 4.66, 30.67], [3.1, 6.67, 30.38], [0.87, 2.64, 29.51], [0.84, 6.66, 29.43], [3.1, 3.64, 29.41], [4.41, 1.65, 29.47], [4.4, 6.66, 28.3], [1.56, 0.62, 28.26], [3.66, 4.55, 27.21], [3.8, 0.76, 27.3], [0.17, 3.6, 27.31], [1.43, 5.67, 27.17], [0.25, 0.92, 26.29]], "relaxed_positions_A": [[1.54, 1.27, 7.06], [5.65, 5.32, 7.05], [3.51, 0.46, 6.69], [3.68, 4.51, 6.68], [1.92, 5.9, 7.63], [5.27, 1.86, 7.63], [4.42, 0.64, 7.83], [2.78, 4.69, 7.83], [5.3, 7.56, 7.98], [1.9, 3.51, 7.99], [3.56, 4.87, 9.1], [3.64, 0.82, 9.1], [5.6, 3.49, 9.35], [1.59, 7.54, 9.36], [4.36, 6.72, 10.35], [2.85, 2.67, 10.35], [0.59, 5.38, 10.65], [0.85, 1.33, 10.65], [4.93, 2.67, 11.72], [2.29, 6.72, 11.72], [1.44, 5.5, 11.86], [5.77, 1.45, 11.86], [2.29, 4.29, 12.0], [4.93, 0.24, 12.0], [0.84, 1.58, 13.08], [0.6, 5.63, 13.08], [2.89, 0.3, 13.29], [4.33, 4.35, 13.29], [1.44, 3.47, 14.38], [5.77, 7.52, 14.38], [3.49, 2.19, 14.6], [3.73, 6.24, 14.6], [2.04, 7.58, 15.68], [5.17, 3.53, 15.68], [4.33, 2.32, 15.82], [2.89, 6.37, 15.82], [5.17, 1.11, 15.95], [2.04, 5.15, 15.95], [3.73, 6.49, 17.03], [3.49, 2.44, 17.03], [5.77, 5.21, 17.25], [1.44, 1.16, 17.25], [4.33, 0.29, 18.34], [2.89, 4.34, 18.34], [0.6, 7.11, 18.56], [0.84, 3.06, 18.56], [4.93, 4.4, 19.63], [2.29, 0.35, 19.63], [1.44, 7.23, 19.77], [5.77, 3.18, 19.77], [2.29, 6.02, 19.91], [4.93, 1.97, 19.91], [0.86, 3.3, 20.99], [0.58, 7.37, 20.98], [2.93, 1.95, 21.26], [4.33, 6.12, 21.22], [1.57, 5.17, 22.26], [0.2, 1.17, 22.37], [3.66, 3.92, 22.45], [4.07, 7.82, 22.87], [2.46, 1.35, 23.63], [5.34, 5.16, 23.65], [4.42, 3.99, 23.72], [2.96, 8.05, 23.83], [5.19, 2.76, 23.96], [1.85, 7.11, 23.56], [3.45, 7.87, 25.22], [3.45, 4.25, 24.84], [0.08, 6.7, 25.23], [1.88, 2.72, 25.46], [3.09, 5.8, 39.37], [0.73, 2.7, 38.17], [0.94, 6.37, 38.2], [2.98, 3.67, 38.15], [4.34, 1.66, 38.47], [4.4, 6.58, 37.44], [1.49, 0.51, 37.35], [3.72, 4.64, 35.95], [3.71, 0.58, 36.22], [0.16, 3.66, 36.04], [1.5, 5.62, 35.96], [0.2, 0.58, 35.22], [3.07, 2.55, 34.88], [0.83, 6.7, 33.84], [0.84, 2.58, 33.87], [3.08, 7.71, 33.89], [4.36, 5.7, 33.83], [4.39, 2.61, 32.85], [1.5, 4.63, 32.65], [3.71, 0.58, 31.64], [3.73, 4.66, 31.63], [0.18, 7.68, 31.64], [1.47, 1.58, 31.66], [0.16, 4.65, 30.65], [3.07, 6.66, 30.35], [0.83, 2.61, 29.5], [0.82, 6.65, 29.4], [3.06, 3.63, 29.39], [4.36, 1.65, 29.48], [4.4, 6.66, 28.28], [1.52, 0.62, 28.23], [3.66, 4.54, 27.22], [3.78, 0.77, 27.31], [0.16, 3.57, 27.31], [1.44, 5.63, 27.15], [0.25, 0.95, 26.23]], "largest_force_eV_per_A": 0.065}, "run_times": ["structure search with the learned potential PET-MAD and D3 (106 atoms): 263 s on 16 vCPUs (Intel Xeon).", "r²SCAN+rVV10 potentials and edges of a bulk crystal in our DFT code (14 atoms): 7 s on 16 vCPUs (AMD EPYC).", "HSE06 band edges of a bulk crystal in our DFT code (14 atoms): 24 s on 16 vCPUs (AMD EPYC).", "r²SCAN+rVV10 relaxation of a slab in our DFT code, 3 runs (36 to 106 atoms): 44 to 203 s each on 16 vCPUs (AMD EPYC).", "r²SCAN+rVV10 single point of a slab in our DFT code, 3 runs (36 to 106 atoms): 57 to 633 s each on 16 vCPUs (AMD EPYC)."]}